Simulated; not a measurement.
{"formula": "ScMnCo4", "space_group": "F-43m", "property": "plasma frequency and Fermi velocity", "method": {"name": "r²SCAN", "program": "The DFT code and BoltzTraP2 26.3.1", "known_error": "In our tests on 28 metals, its plasma frequencies missed the measured ones by 13% in the median and were mostly too high, most of all in the magnets Fe and FeSn, at 1.7 and 2.6 times the measured."}, "notes": ["BoltzTraP2 interpolated the bands from 104 irreducible k-points. The sums over the Fermi surface are at 300 K, without spin–orbit coupling. The plasma frequency is Drude's, unscreened. All electrons are taken to have one mean free path λ, which isn't calculated. Correlations that make electrons heavier are left out.", "These are the figures of the magnetic order that is given, and can change much with that order.", "The remaining notes are on the crystal's structure and ground state.", "r²SCAN can give a metal moments that are too large, or that the real one lacks, and can choose the wrong order."], "values": {"plasma_frequency_eV": 4.46, "rms_fermi_velocity_1e5_m_per_s": 3.02, "resistivity_times_mean_free_path_1e-16_ohm_m2": 9.04, "spin_polarisation_of_current_percent": 22}, "structure": {"cell": {"a": 6.781}, "sites": [["Sc", "4a", 0, 0, 0], ["Mn", "4c", 0.25, 0.25, 0.25], ["Co", "16e", 0.6246, 0.6246, 0.6246]], "relaxed_in": "r²SCAN", "starting_structure": "a guess, made by putting other elements into another crystal's structure, and relaxing or resizing it with learned potentials"}, "ground_state": {"method": "r²SCAN", "program": "dft", "energy_above_hull_meV_per_atom": 0, "magnetic_order": "ferromagnetic"}, "notes_on_the_results": {"notes": ["The mean plasma frequency is 3.48 eV for the majority spin and 2.78 eV for the minority spin, which add in squares. In these sums the two spins have 0.13 and 0.95 states per eV and atom, with root-mean-square velocities of 6.91 and 2.01 × 10⁵ m/s. With one relaxation time, the current's spin polarisation is 22%, in favour of the majority spin."]}, "run_times": {"this_property": ["r²SCAN single point with band energies, 2 runs (6 atoms, 11×11×11 k-mesh, spin-polarised): 24 s (bands at 45 k-points) and 33 s (bands at 104 k-points) on 4 vCPUs (AMD EPYC).", "r²SCAN single point with band energies (6 atoms, 11×11×11 k-mesh, bands at 320 k-points, spin-polarised): 20 s on 16 vCPUs (AMD EPYC).", "BoltzTraP2, band interpolation and Boltzmann transport, 2 runs (6 atoms): 18 s (10 bands, 45 irreducible k-points) and 20 s (11 bands, 104 irreducible k-points) on 4 vCPUs (Intel Xeon).", "Together these used 12 vCPU-minutes."]}}